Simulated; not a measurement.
{"series": "Ru clusters on TiN(111), with a full layer of O in the places of the next N", "what_changes": "the number of atoms", "about": "These values are gathered from the members' own records, and the series may have further members that aren't given here. A pair of members is compared in the methods that have both. The methods disagree on it if two put it in opposite orders, each by more than any stated margin, and it's otherwise too close to tell if one is within that margin. Signs are counted likewise. A percentage is null where the mean size is within the margin. Agreement between methods doesn't show that they're right.", "quantities": [{"quantity": "heaped less flat, for the whole cluster (positive if flat is lower), in eV", "methods_and_checks": ["Slab DFT in our DFT code, on the lowest flat and heaped clusters that a search with learned potentials and DFT found. Each semilocal method relaxed those, and any hybrid's or VASP's values are single points. A positive binding is a gain. One that breaks or much stretches a bond of the slab counts as reacted, and is used only where no other was found, or where most clusters react. A cluster is heaped if an atom sits on top of others, or stands over 1.2 Å above one and clearly further from the slab, so an upright one counts. Any other is called flat, and can be tilted, puckered or even three-dimensional. Either may be a saddle. This method missed our own marks against measurements. In r²SCAN+rVV10, dimers' binding on metals had a median error of 47% (0.09 eV; always guessing the measured median gives 34%), too strong in 6 of 14, with the right sign in 10 of 11 changes over 0.1 eV. Lone atoms' binding, nearly all on metals, had a median error of 26% (0.53 eV; always guessing the measured median gives 15%), too strong in 21 of 26, with the right sign in 48 of 62 changes over 0.1 eV. Whether the flat cluster of six is the lower gave the observed wetting in 50 of 59 pairs, and wrongly said 'wets' in 9 and 'does not wet' in 0, while guessing that metals alone are wetted gets 50. No nitride, silica or passivated face was among these. The search can miss a form's lowest cluster, and the slab, its mesh or a sheet's cell can be too small. A search of twice the effort from another seed, on 25 random pairs whose surface mostly stays intact, ended over 0.1 eV lower for 8 of 129 structures and as much higher for 1 (by at most 1.2 eV, or 11% of that one's binding against free atoms). It found 6 forms that the first hadn't, and missed 3. With a denser mesh (and a metal one layer thicker) or a wider sheet, the binding per atom of 12 clusters of four against free atoms moved by at most 0.09 eV (2%). Heaped less flat moved by at most 0.11 eV (10% of its mean size), but for one case whose new search missed the lowest heap, by 2.0 eV."], "members": [{"member": "3 atoms", "note": "Its own record lists doubts.", "r²SCAN+rVV10": 0.15, "RPBE": -0.32, "PBEsol": 0.04}, {"member": "4 atoms", "note": "Its own record lists doubts.", "r²SCAN+rVV10": 0.11, "RPBE": 0.32, "PBEsol": 0.81}, {"member": "5 atoms", "note": "Its own record lists doubts.", "r²SCAN+rVV10": -1.17, "RPBE": -1.47, "PBEsol": -1.02}, {"member": "6 atoms", "note": "Its own record lists doubts.", "r²SCAN+rVV10": -2.16, "RPBE": -2.99, "PBEsol": -2.62}], "agreement": {"margin": 0.05, "all methods": {"on_each_member's_sign": {"agree": 3, "disagree": 1}, "on_each_pair's_order": {"agree": 5, "disagree": 0, "too_close_to_tell": 1}}, "RPBE against r²SCAN+rVV10": {"on_each_member's_sign": {"agree": 3, "disagree": 1}, "on_each_pair's_order": {"agree": 5, "disagree": 0, "too_close_to_tell": 1}, "mean_difference": -0.348, "mean_absolute_difference_as_percent_of_the_mean_size": 50.4, "mean_absolute_difference_in_changes_between_members_as_percent_of_their_mean_size": 40.1}, "PBEsol against r²SCAN+rVV10": {"on_each_member's_sign": {"agree": 3, "disagree": 0, "too_close_to_tell": 1}, "on_each_pair's_order": {"agree": 5, "disagree": 0, "too_close_to_tell": 1}, "mean_difference": 0.07, "mean_absolute_difference_as_percent_of_the_mean_size": 39.6, "mean_absolute_difference_in_changes_between_members_as_percent_of_their_mean_size": 45.6}}}, {"quantity": "energy per atom over the bulk metal, in eV", "methods_and_checks": ["Slab DFT in our DFT code, on the lowest flat and heaped clusters that a search with learned potentials and DFT found. Each semilocal method relaxed those, and any hybrid's or VASP's values are single points. A positive binding is a gain. One that breaks or much stretches a bond of the slab counts as reacted, and is used only where no other was found, or where most clusters react. A cluster is heaped if an atom sits on top of others, or stands over 1.2 Å above one and clearly further from the slab, so an upright one counts. Any other is called flat, and can be tilted, puckered or even three-dimensional. Either may be a saddle. This method missed our own marks against measurements. In r²SCAN+rVV10, dimers' binding on metals had a median error of 47% (0.09 eV; always guessing the measured median gives 34%), too strong in 6 of 14, with the right sign in 10 of 11 changes over 0.1 eV. Lone atoms' binding, nearly all on metals, had a median error of 26% (0.53 eV; always guessing the measured median gives 15%), too strong in 21 of 26, with the right sign in 48 of 62 changes over 0.1 eV. Whether the flat cluster of six is the lower gave the observed wetting in 50 of 59 pairs, and wrongly said 'wets' in 9 and 'does not wet' in 0, while guessing that metals alone are wetted gets 50. No nitride, silica or passivated face was among these. The search can miss a form's lowest cluster, and the slab, its mesh or a sheet's cell can be too small. A search of twice the effort from another seed, on 25 random pairs whose surface mostly stays intact, ended over 0.1 eV lower for 8 of 129 structures and as much higher for 1 (by at most 1.2 eV, or 11% of that one's binding against free atoms). It found 6 forms that the first hadn't, and missed 3. With a denser mesh (and a metal one layer thicker) or a wider sheet, the binding per atom of 12 clusters of four against free atoms moved by at most 0.09 eV (2%). Heaped less flat moved by at most 0.11 eV (10% of its mean size), but for one case whose new search missed the lowest heap, by 2.0 eV."], "members": [{"member": "3 atoms", "note": "Its own record lists doubts.", "r²SCAN+rVV10": 3.41, "RPBE": 3.12, "PBEsol": 3.88}, {"member": "4 atoms", "note": "Its own record lists doubts.", "r²SCAN+rVV10": 3.06, "RPBE": 2.8, "PBEsol": 3.18}, {"member": "5 atoms", "note": "Its own record lists doubts.", "r²SCAN+rVV10": 2.84, "RPBE": 2.55, "PBEsol": 2.99}, {"member": "6 atoms", "note": "Its own record lists doubts.", "r²SCAN+rVV10": 2.58, "RPBE": 2.24, "PBEsol": 2.65}], "agreement": {"margin": 0.04, "all methods": {"on_each_member's_sign": {"agree": 4, "disagree": 0}, "on_each_pair's_order": {"agree": 6, "disagree": 0}}, "RPBE against r²SCAN+rVV10": {"on_each_member's_sign": {"agree": 4, "disagree": 0}, "on_each_pair's_order": {"agree": 6, "disagree": 0}, "mean_difference": -0.295, "mean_absolute_difference_as_percent_of_the_mean_size": 9.9, "mean_absolute_difference_in_changes_between_members_as_percent_of_their_mean_size": 8.9}, "PBEsol against r²SCAN+rVV10": {"on_each_member's_sign": {"agree": 4, "disagree": 0}, "on_each_pair's_order": {"agree": 6, "disagree": 0}, "mean_difference": 0.203, "mean_absolute_difference_as_percent_of_the_mean_size": 6.8, "mean_absolute_difference_in_changes_between_members_as_percent_of_their_mean_size": 45.4}}}, {"quantity": "binding of the last atom, against a lone adatom, in eV", "methods_and_checks": ["Slab DFT in our DFT code, on the lowest flat and heaped clusters that a search with learned potentials and DFT found. Each semilocal method relaxed those, and any hybrid's or VASP's values are single points. A positive binding is a gain. One that breaks or much stretches a bond of the slab counts as reacted, and is used only where no other was found, or where most clusters react. A cluster is heaped if an atom sits on top of others, or stands over 1.2 Å above one and clearly further from the slab, so an upright one counts. Any other is called flat, and can be tilted, puckered or even three-dimensional. Either may be a saddle. This method missed our own marks against measurements. In r²SCAN+rVV10, dimers' binding on metals had a median error of 47% (0.09 eV; always guessing the measured median gives 34%), too strong in 6 of 14, with the right sign in 10 of 11 changes over 0.1 eV. Lone atoms' binding, nearly all on metals, had a median error of 26% (0.53 eV; always guessing the measured median gives 15%), too strong in 21 of 26, with the right sign in 48 of 62 changes over 0.1 eV. Whether the flat cluster of six is the lower gave the observed wetting in 50 of 59 pairs, and wrongly said 'wets' in 9 and 'does not wet' in 0, while guessing that metals alone are wetted gets 50. No nitride, silica or passivated face was among these. The search can miss a form's lowest cluster, and the slab, its mesh or a sheet's cell can be too small. A search of twice the effort from another seed, on 25 random pairs whose surface mostly stays intact, ended over 0.1 eV lower for 8 of 129 structures and as much higher for 1 (by at most 1.2 eV, or 11% of that one's binding against free atoms). It found 6 forms that the first hadn't, and missed 3. With a denser mesh (and a metal one layer thicker) or a wider sheet, the binding per atom of 12 clusters of four against free atoms moved by at most 0.09 eV (2%). Heaped less flat moved by at most 0.11 eV (10% of its mean size), but for one case whose new search missed the lowest heap, by 2.0 eV."], "members": [{"member": "4 atoms", "note": "Its own record lists doubts.", "r²SCAN+rVV10": 1.77, "RPBE": 2.02, "PBEsol": 2.98}, {"member": "5 atoms", "note": "Its own record lists doubts.", "r²SCAN+rVV10": 1.81, "RPBE": 2.31, "PBEsol": 1.86}, {"member": "6 atoms", "note": "Its own record lists doubts.", "r²SCAN+rVV10": 2.51, "RPBE": 3.19, "PBEsol": 3.07}], "agreement": {"margin": 0.05, "all methods": {"on_each_member's_sign": {"agree": 3, "disagree": 0}, "on_each_pair's_order": {"agree": 2, "disagree": 1}}, "RPBE against r²SCAN+rVV10": {"on_each_member's_sign": {"agree": 3, "disagree": 0}, "on_each_pair's_order": {"agree": 2, "disagree": 0, "too_close_to_tell": 1}, "mean_difference": 0.477, "mean_absolute_difference_as_percent_of_the_mean_size": 23.5, "mean_absolute_difference_in_changes_between_members_as_percent_of_their_mean_size": 58.1}, "PBEsol against r²SCAN+rVV10": {"on_each_member's_sign": {"agree": 3, "disagree": 0}, "on_each_pair's_order": {"agree": 2, "disagree": 0, "too_close_to_tell": 1}, "mean_difference": 0.607, "mean_absolute_difference_as_percent_of_the_mean_size": 29.9, "mean_absolute_difference_in_changes_between_members_as_percent_of_their_mean_size": 156.8}}}]}